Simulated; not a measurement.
{"material": "amorphous Ge₃₇Sb₁₇Te₄₆", "family": "chalcogenide glasses", "design": {"Ge": 37, "As": 0, "Sb": 17, "Si": 0, "Ga": 0, "chalcogens": {"Te": 100}}, "nominal_atomic_percent": {"Ge": 37, "Sb": 17, "Te": 46.0}, "method": "One small cell of this glass, which a learned potential quenched from the melt. r²SCAN-D3 in the DFT code relaxed the atoms without spin, in a cell whose volume the potential had set, and HSE06 was run on the result. A gap lies between a cell's highest filled and lowest empty levels at Γ. The gap without tail states leaves about four orbitals per hundred atoms out of each band. The formation energy is from the elements' crystals, with no correction. The quench is many orders of magnitude faster than any real melt's, and the glass has no hydrogen or pores, so a deposited film may be denser or lighter. This composition may crystallise or unmix when it is really melted. In tests r²SCAN-D3 lowered the potential's resting cells by 20 to 75 meV/atom, so the potential's structures are approximate.", "check_against_measurements": "None of these values has been checked against measurements.", "atoms_in_the_cell": {"Ge": 30, "Sb": 14, "Te": 37}, "shows_crystalline_order": false, "formation_energy_ev_per_atom": 0.032, "r2scan_gap_ev": 0.391, "r2scan_gap_without_tail_states_ev": 0.937, "hse06_gap_ev": 0.582, "hse06_gap_without_tail_states_ev": 1.196, "relaxation": {"converged": true, "steps": 23, "energy_change_ev": -2.308, "largest_force_left_ev_per_angstrom": 0.036}, "structure_from_the_learned_potential": {"cubic_cell_side_angstrom": 13.656, "positions_angstrom": {"Ge": [[1.499, 1.575, 1.642], [3.948, 7.65, 8.414], [1.12, 0.239, 5.792], [9.391, 2.418, 8.208], [12.802, 11.816, 1.549], [10.466, 8.791, 6.342], [7.177, 4.446, 13.289], [3.082, 11.907, 8.996], [7.674, 5.739, 6.99], [6.054, 4.007, 10.319], [2.464, 1.877, 9.87], [11.963, 1.573, 11.004], [3.196, 11.923, 0.156], [11.054, 6.547, 12.209], [10.7, 12.419, 8.871], [12.498, 10.288, 3.524], [1.444, 12.744, 1.785], [3.329, 4.108, 7.314], [0.585, 9.919, 11.09], [8.517, 11.857, 4.753], [9.662, 5.578, 10.325], [6.509, 7.497, 8.369], [9.325, 7.869, 1.585], [7.91, 13.515, 11.217], [1.059, 9.951, 4.587], [12.861, 10.248, 13.225], [5.241, 1.577, 1.44], [4.151, 12.169, 11.331], [1.354, 7.252, 8.095], [2.064, 12.181, 4.135]], "Sb": [[5.846, 5.698, 1.739], [8.323, 3.309, 3.261], [7.242, 10.112, 8.24], [10.794, 13.588, 1.694], [12.622, 4.951, 1.562], [4.74, 12.062, 4.204], [5.46, 12.541, 1.447], [2.379, 7.742, 3.812], [11.581, 0.853, 4.408], [0.381, 11.81, 9.203], [3.321, 2.682, 13.554], [0.627, 4.925, 4.447], [3.384, 9.241, 0.436], [0.056, 6.011, 12.466]], "Te": [[5.524, 2.797, 3.729], [6.679, 8.069, 0.493], [3.076, 9.002, 11.219], [11.975, 1.316, 8.236], [3.534, 5.059, 9.888], [3.163, 5.386, 0.779], [4.096, 10.249, 7.262], [10.22, 5.608, 7.74], [8.017, 5.992, 4.375], [9.764, 5.249, 0.593], [13.146, 7.749, 10.024], [13.297, 4.037, 10.498], [7.253, 6.69, 10.739], [11.159, 11.479, 5.569], [7.836, 9.199, 5.489], [10.574, 12.693, 11.647], [11.584, 3.853, 4.229], [9.924, 9.535, 9.054], [9.246, 3.008, 10.911], [8.9, 1.252, 5.194], [6.502, 3.449, 7.618], [8.948, 11.395, 2.138], [4.081, 6.399, 5.956], [8.188, 13.522, 8.472], [12.83, 2.309, 0.582], [0.665, 8.484, 1.014], [6.59, 11.073, 11.369], [0.482, 4.795, 7.286], [11.517, 7.847, 3.56], [10.44, 9.031, 12.944], [4.872, 1.143, 11.044], [4.747, 9.315, 3.418], [1.955, 2.365, 4.198], [0.848, 0.048, 11.305], [7.657, 1.887, 0.403], [3.271, 0.506, 7.534], [0.114, 9.307, 6.943]]}}, "structure_relaxed_by_dft": {"cubic_cell_side_angstrom": 13.656, "positions_angstrom": {"Ge": [[1.613, 1.279, 1.462], [3.789, 7.717, 8.539], [0.905, 0.19, 5.893], [9.318, 2.398, 8.176], [12.774, 11.743, 1.468], [10.37, 8.865, 6.184], [7.285, 4.703, 0.096], [2.868, 11.968, 9.065], [7.591, 5.815, 7.161], [5.803, 4.024, 10.285], [2.37, 1.931, 10.231], [11.839, 1.592, 10.942], [3.462, 11.685, 0.156], [10.893, 6.273, 12.433], [10.557, 12.359, 8.808], [12.562, 10.319, 3.56], [1.521, 12.454, 1.585], [3.035, 4.348, 7.1], [0.408, 9.877, 11.127], [8.48, 11.853, 4.455], [9.463, 5.393, 10.506], [6.451, 7.64, 8.452], [9.488, 8.359, 1.682], [7.795, 13.302, 11.064], [1.069, 10.227, 4.79], [12.894, 9.944, 13.39], [5.434, 1.524, 1.563], [4.135, 12.062, 11.3], [1.217, 7.552, 8.111], [2.148, 12.377, 4.076]], "Sb": [[6.025, 5.891, 2.304], [8.42, 3.255, 3.428], [7.197, 10.264, 8.072], [10.949, 0.052, 1.344], [13.05, 4.978, 2.115], [4.776, 11.92, 4.172], [5.616, 12.488, 1.471], [2.226, 7.824, 4.282], [11.799, 0.867, 4.124], [0.164, 11.917, 9.403], [3.486, 2.467, 13.615], [1.974, 4.885, 3.502], [3.612, 8.97, 0.392], [13.544, 5.642, 12.181]], "Te": [[5.63, 2.638, 3.943], [6.705, 8.136, 0.619], [2.892, 9.075, 11.147], [11.88, 1.282, 8.23], [3.224, 5.11, 9.732], [3.373, 5.178, 0.976], [3.977, 10.363, 7.34], [10.123, 5.596, 7.979], [8.332, 5.966, 4.633], [9.783, 5.391, 1.019], [13.009, 7.619, 10.112], [13.04, 3.986, 10.015], [7.033, 6.568, 10.789], [11.077, 11.553, 5.421], [7.834, 9.253, 5.166], [10.489, 12.547, 11.569], [11.687, 3.736, 4.254], [9.85, 9.531, 8.893], [8.885, 2.877, 10.898], [9.154, 1.171, 5.123], [6.307, 3.584, 7.609], [9.101, 11.533, 1.796], [4.238, 6.621, 6.016], [8.026, 13.43, 8.341], [13.172, 2.594, 0.549], [0.804, 8.391, 1.107], [6.492, 10.771, 11.114], [0.503, 5.573, 6.557], [11.662, 7.89, 3.542], [10.462, 8.939, 12.723], [4.926, 0.964, 11.121], [4.568, 9.19, 3.318], [2.093, 1.915, 4.016], [0.748, 0.103, 11.578], [7.722, 1.988, 0.47], [3.055, 0.67, 7.754], [13.611, 9.716, 7.168]]}}, "run_times": ["a learned potential's quench at 0.5 K/ps in LAMMPS, 4 melts to a run, 4 runs (400 atoms): 6,137 to 6,514 s each on 4 vCPUs (AMD EPYC).", "a learned potential's quench of 6 small cells in LAMMPS (81 atoms): 255 s on 4 vCPUs (AMD EPYC).", "r²SCAN-D3 relaxation, 6 runs (81 to 83 atoms): 130 to 471 s each on 16 vCPUs (AMD EPYC, Intel Xeon).", "r²SCAN-D3 single point, 6 runs (81 to 83 atoms): 12 to 23 s each on 16 vCPUs (AMD EPYC, Intel Xeon).", "HSE06 single point, 6 runs (81 to 83 atoms): 29 to 49 s each on 16 vCPUs (AMD EPYC, Intel Xeon)."]}